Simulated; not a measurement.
{"material": "I4₁/amd Sn(110) on P4mm PbTiO₃(100)", "family": "metals on semiconductors and insulators", "design": {"substrate": "PbTiO3", "film": "Sn", "fit": 1}, "method": "One abrupt interface between two stoichiometric slabs in vacuum, at 0 K, with the film strained to the substrate. Each crystal was relaxed beforehand in r²SCAN+rVV10 in VASP. The learned potential PET-MAD ranked its faces and endings, and with D3 chose the arrangement, and but for a ferromagnet set the film's thinning and inner displacements and each slab's far face, which DFT holds as they are. r²SCAN+rVV10 in our DFT code (PAW, 480 eV, dipole correction) relaxed up to 6 Å on each side of the interface, and the same atoms of each slab alone, for up to three pairs of endings. The values are those of the pair with the highest work of separation less what its two cuts cost in the potential. Band edges are those of the unstrained bulk crystals in HSE06, plus any spin–orbit shift from r²SCAN in VASP, lined up by the atoms' potentials in each slab's middle, and followed to the interface along any field there.", "check_against_measurements": {"summary": "The barriers were compared with published measurements on 249 pairs, whatever face was measured and with a pair's two barriers related by its measured gap, and were 0.45 eV off for electrons and 0.53 for holes (root mean square), with the largest misses on wide gaps. Their differences between two substrates under one metal beat predicting none, though for electrons only narrowly without the gaps of over 5 eV, but those between two metals on one substrate didn't: they were 0.44 eV off against 0.38, though 70% of those measured at 0.2 eV or more had the right sign. The works were compared with those of 62 pairs, mostly from liquid drops on ceramics or glass and then raised by 28% (the median by which the solid metals' calculated surface energies exceed their liquids' measured surface tensions), and were 0.76 J/m² too high on average, most of all on nitrides, SiC and diamond, and their differences were worse than predicting none (1.04 against 0.54 J/m²). The dipole is unchecked. Where two metals' barriers were calculated to differ by 0.65 eV or more, the measured difference was typically a third of that, so a ranking of metals is the calculation's, and may not hold in real contacts. The 25 electron barriers that were calculated at 0.6 eV or less, with 1.5 eV or more for holes, were 0.5 eV too low on average. About a fifth of the library was added after this comparison: most of its magnets, ordered alloys and semimetals, every crystal of over 24 atoms, and those with Pr, Nd or a noble gas. Eleven electron barriers with those metals, seven of them Cr's, were then 0.77 eV off, or 0.43 without Cr on BN, which was 2.2 eV too low. Three more were stopped unfinished.", "properties": {"electron barrier": {"bar": "missed, with an error in a change of substrate of 0.63 eV, against a bar of 0.40 and 1.31 for predicting no change", "least_change_taken_as_resolved": "0.65 eV"}, "hole barrier": {"bar": "missed, with an error in a change of substrate of 0.80 eV, against a bar of 0.40 and 1.71 for predicting no change", "least_change_taken_as_resolved": "0.8 eV"}}, "failed": {"a barrier's change between two metals on one substrate": "an error of 0.44 eV, against a bar of 0.40 and 0.38 for predicting no change", "work of separation": "an error in a change of 1.04 J/m², against a bar of 0.45 and 0.54 for predicting no change"}}, "known_limit": "Against measurements of liquid metals on crystals with a gap, this method's works of separation did worse than predicting no change. They are those of ideal, clean faces, and can be many times the measured ones, above all on diamond, SiC and nitrides. Where a line on other endings gives only their values, their warnings weren't printed. Such an ending may have a field, charge in its bands, next to no gap or rearranged atoms, as about half of those in a test of junctions did.", "warnings": ["Nothing tests whether the two crystals would react, or whether this interface could be grown. Other faces, endings or oxygen contents can give very different values."], "substrate": {"formula": "PbTiO3", "space_group": "P4mm", "lattice_lengths_A": [3.895, 3.895, 4.133], "face": "(100)", "cells_in_the_ending": 1, "outer_planes_before_relaxing": "TiO₂, PbO at 1.9 Å", "hse06_gap_eV": 2.86, "spin_orbit_coupling_included": true, "bare_ionisation_energy_eV": 6.13, "bare_electron_affinity_eV": 3.27}, "film": {"formula": "Sn", "space_group": "I4_1/amd", "lattice_lengths_A": [5.836, 5.836, 3.185], "face": "(110)", "cells_in_the_ending": 1, "outer_planes_before_relaxing": "Sn, Sn at 2.1 Å", "bare_work_function_eV": 4.53}, "fit": "5 cells of Sn(110) on 4 of PbTiO₃(100), with [1-10] along [001], in 64.4 Å² and 130 atoms; the film is strained by +0.1% and −2.2% in the plane and +0.8% along its normal", "values": {"electron_barrier_eV": 0.94, "hole_barrier_eV": 1.92, "work_of_separation_J_per_m2": 0.59, "shortest_distance_across_A": 2.13, "interface_dipole_eV": 0.33}, "standard_errors": {}, "definitions": {"electron_barrier_eV": "The substrate's conduction edge less the Fermi level.", "hole_barrier_eV": "The Fermi level less the substrate's valence edge.", "work_of_separation_J_per_m2": "The energy to part the interface into two relaxed slabs, with the film still strained.", "shortest_distance_across_A": "The shortest distance between an atom of the substrate and one of the film.", "interface_dipole_eV": "How far joining raises the film's levels against the substrate's, from where a common vacuum level puts them."}, "search": ["the learned potential PET-MAD, with D3's dispersion, relaxed 32 placings of 2 pairs of endings, and has a work of separation of 0.49 J/m² for this one", "PbTiO₃ ends, before relaxing and in one cell of its face, in TiO₂, PbO at 1.9 Å", "Sn ends, before relaxing and in one cell of its face, in Sn, Sn at 2.1 Å"], "other_endings": ["in the same DFT with PbTiO₃ ending in PbO, TiO₂ at 1.9 Å, which ranks 0.12 J/m² behind: electron barrier 1.20 eV, hole barrier 1.66 eV, dipole +1.06 eV and work of separation 0.47 J/m²"], "bonding": "shortest distance across 2.13 Å (Sn–O, the film's atom first); contacts within 1.17 times their covalent radii and 0.7 Å of both atoms' shortest: Sn–O 1.6 per nm² at 2.13 Å, Sn–Ti 6.2 per nm² at 3.03–3.20 Å", "structure": {"cell_A": [[0.0, 8.266, 0.0], [-7.791, -4.133, 0.0], [0.0, 0.0, 44.8]], "symbols": "Pb O Ti O O Pb O Ti O O Pb O Ti O O Pb O Ti O O Pb O Ti O O Pb O Ti O O Pb O Ti O O Pb O Ti O O Pb O Ti O O Pb O Ti O O Pb O Ti O O Pb O Ti O O Pb O Ti O O Pb O Ti O O Pb O Ti O O Pb O Ti O O Pb O Ti O O Pb O Ti O O Pb O Ti O O Pb O Ti O O Sn Sn Sn Sn Sn Sn Sn Sn Sn Sn Sn Sn Sn Sn Sn Sn Sn Sn Sn Sn Sn Sn Sn Sn Sn Sn Sn Sn Sn Sn", "substrate_atoms": 100, "positions_from_the_learned_potential_A": [[-3.89, -0.17, 7.14], [-1.95, 2.58, 7.13], [-1.94, 2.21, 8.98], [-1.95, 0.44, 8.99], [-3.9, 2.58, 9.01], [-3.89, -0.01, 11.01], [-1.95, 2.56, 10.98], [-1.95, 2.23, 12.92], [-1.95, 0.44, 12.92], [-3.9, 2.54, 12.92], [-3.9, 0.02, 14.86], [-1.95, 2.54, 14.86], [-1.95, 2.23, 16.81], [-1.95, 0.44, 16.81], [-3.9, 2.54, 16.81], [-3.9, 0.02, 18.76], [-1.95, 2.54, 18.76], [-1.94, 2.24, 20.69], [-1.97, 0.46, 20.71], [-3.89, 2.54, 20.7], [-3.89, 0.08, 22.59], [-1.96, 2.54, 22.63], [-1.97, 2.16, 24.5], [-1.94, 0.42, 24.56], [-3.89, 2.46, 24.54], [-3.89, 3.96, 7.14], [-1.95, 6.71, 7.13], [-1.94, 6.35, 8.98], [-1.95, 4.57, 8.99], [-3.9, -1.55, 9.01], [-3.89, 4.12, 11.01], [-1.95, 6.69, 10.98], [-1.95, 6.36, 12.92], [-1.95, 4.58, 12.92], [-3.9, -1.59, 12.92], [-3.9, 4.15, 14.86], [-1.95, 6.68, 14.86], [-1.95, 6.36, 16.81], [-1.95, 4.58, 16.81], [-3.9, -1.59, 16.81], [-3.9, 4.15, 18.76], [-1.95, 6.68, 18.76], [-1.94, 6.35, 20.68], [-1.95, 4.59, 20.69], [-3.9, -1.56, 20.67], [-3.88, 4.17, 22.76], [-2.07, 6.65, 22.67], [-1.89, 6.37, 24.51], [-1.94, 4.62, 24.54], [-3.9, -1.61, 24.98], [-7.78, 3.96, 7.14], [-5.85, -1.55, 7.13], [-5.84, -1.92, 8.98], [-5.85, 4.57, 8.99], [-0.0, 2.58, 9.01], [-7.78, 4.12, 11.01], [-5.85, -1.57, 10.98], [-5.84, -1.9, 12.92], [-5.84, 4.58, 12.92], [0.0, 2.54, 12.92], [0.0, 0.02, 14.86], [-5.84, -1.59, 14.86], [-5.84, -1.9, 16.81], [-5.84, 4.58, 16.81], [0.0, 2.54, 16.81], [0.0, 0.02, 18.76], [-5.84, -1.59, 18.76], [-5.85, -1.91, 20.68], [-5.84, 4.59, 20.69], [-7.77, -1.59, 20.71], [-7.74, -4.08, 22.77], [-5.72, -1.62, 22.67], [-5.88, -1.91, 24.51], [-5.85, 4.6, 24.54], [-0.0, 2.47, 24.53], [-7.78, -0.17, 7.14], [-5.85, 2.58, 7.13], [-5.84, 2.21, 8.98], [-5.85, 0.44, 8.99], [-0.0, 6.71, 9.01], [-7.78, -0.01, 11.01], [-5.85, 2.56, 10.98], [-5.84, 2.23, 12.92], [-5.84, 0.44, 12.92], [0.0, 6.68, 12.92], [0.0, 4.15, 14.86], [-5.84, 2.54, 14.86], [-5.84, 2.23, 16.81], [-5.84, 0.44, 16.81], [0.0, 6.68, 16.81], [0.0, 4.15, 18.76], [-5.84, 2.54, 18.76], [-5.84, 2.23, 20.69], [-5.82, 0.46, 20.71], [-0.02, 6.68, 20.72], [-0.03, 4.19, 22.81], [-5.84, 2.54, 22.63], [-5.81, 2.18, 24.5], [-5.85, 0.43, 24.57], [-7.79, 2.48, 24.53], [-7.19, 1.16, 37.67], [-0.17, 7.36, 35.67], [-0.95, 5.3, 33.53], [-6.78, 3.15, 31.45], [-7.17, 1.0, 29.34], [-0.81, 7.07, 27.42], [-5.64, -2.97, 37.67], [-6.4, -0.9, 35.67], [-7.18, -2.97, 33.53], [-5.22, -1.01, 31.46], [-5.59, 5.13, 29.31], [-6.97, -1.22, 27.43], [-4.08, 1.16, 37.67], [-4.84, 3.23, 35.67], [-5.62, 1.16, 33.53], [-3.64, 3.17, 31.5], [-4.04, 1.13, 29.42], [-5.48, 2.9, 27.43], [-2.52, 5.29, 37.67], [-3.28, -0.9, 35.67], [-4.07, 5.3, 33.53], [-2.12, -1.03, 31.49], [-2.53, 5.16, 29.23], [-3.9, -1.06, 27.06], [-0.96, 1.16, 37.67], [-1.73, 3.23, 35.67], [-2.51, 1.16, 33.53], [-0.56, 3.13, 31.47], [-0.95, 0.99, 29.37], [-2.3, 2.89, 27.42]], "relaxed_positions_A": [[-3.89, -0.17, 7.14], [-1.95, 2.58, 7.13], [-1.94, 2.21, 8.98], [-1.95, 0.44, 8.99], [-3.9, 2.58, 9.01], [-3.89, -0.01, 11.01], [-1.95, 2.56, 10.98], [-1.95, 2.23, 12.92], [-1.95, 0.44, 12.92], [-3.9, 2.54, 12.92], [-3.9, 0.02, 14.86], [-1.95, 2.54, 14.86], [-1.95, 2.23, 16.81], [-1.95, 0.44, 16.81], [-3.9, 2.54, 16.81], [-3.9, 0.02, 18.76], [-1.95, 2.54, 18.76], [-1.94, 2.23, 20.69], [-1.97, 0.46, 20.71], [-3.9, 2.54, 20.7], [-3.9, 0.08, 22.65], [-1.96, 2.54, 22.63], [-1.99, 2.18, 24.49], [-1.96, 0.42, 24.55], [-3.9, 2.46, 24.53], [-3.89, 3.96, 7.14], [-1.95, 6.71, 7.13], [-1.94, 6.35, 8.98], [-1.95, 4.57, 8.99], [-3.9, -1.55, 9.01], [-3.89, 4.12, 11.01], [-1.95, 6.69, 10.98], [-1.95, 6.36, 12.92], [-1.95, 4.58, 12.92], [-3.9, -1.59, 12.92], [-3.9, 4.15, 14.86], [-1.95, 6.68, 14.86], [-1.95, 6.36, 16.81], [-1.95, 4.58, 16.81], [-3.9, -1.59, 16.81], [-3.9, 4.15, 18.76], [-1.95, 6.68, 18.76], [-1.95, 6.36, 20.68], [-1.95, 4.59, 20.69], [-3.9, -1.58, 20.66], [-3.9, 4.17, 22.74], [-2.07, 6.64, 22.67], [-1.89, 6.34, 24.5], [-1.94, 4.58, 24.54], [-3.9, -1.62, 24.96], [-7.78, 3.96, 7.14], [-5.85, -1.55, 7.13], [-5.84, -1.92, 8.98], [-5.85, 4.57, 8.99], [-0.0, 2.58, 9.01], [-7.78, 4.12, 11.01], [-5.85, -1.57, 10.98], [-5.84, -1.9, 12.92], [-5.84, 4.58, 12.92], [0.0, 2.54, 12.92], [0.0, 0.02, 14.86], [-5.84, -1.59, 14.86], [-5.84, -1.9, 16.81], [-5.84, 4.58, 16.81], [0.0, 2.54, 16.81], [0.0, 0.02, 18.76], [-5.84, -1.59, 18.76], [-5.84, -1.91, 20.68], [-5.84, 4.59, 20.69], [-7.78, -1.6, 20.72], [-7.77, -4.08, 22.78], [-5.72, -1.62, 22.67], [-5.91, -1.93, 24.5], [-5.85, 4.58, 24.54], [-0.01, 2.46, 24.51], [-7.78, -0.17, 7.14], [-5.85, 2.58, 7.13], [-5.84, 2.21, 8.98], [-5.85, 0.44, 8.99], [-0.0, 6.71, 9.01], [-7.78, -0.01, 11.01], [-5.85, 2.56, 10.98], [-5.84, 2.23, 12.92], [-5.84, 0.44, 12.92], [0.0, 6.68, 12.92], [0.0, 4.15, 14.86], [-5.84, 2.54, 14.86], [-5.84, 2.23, 16.81], [-5.84, 0.44, 16.81], [0.0, 6.68, 16.81], [0.0, 4.15, 18.76], [-5.84, 2.54, 18.76], [-5.85, 2.23, 20.69], [-5.83, 0.45, 20.71], [-0.02, 6.67, 20.72], [-0.03, 4.19, 22.78], [-5.84, 2.54, 22.63], [-5.81, 2.18, 24.49], [-5.84, 0.42, 24.56], [-7.79, 2.46, 24.53], [-7.16, 1.18, 37.71], [-0.13, 7.39, 35.71], [-0.92, 5.32, 33.57], [-6.71, 3.2, 31.49], [-7.14, 1.0, 29.35], [-0.87, 7.04, 27.44], [-5.6, -2.95, 37.71], [-6.37, -0.88, 35.71], [-7.15, -2.95, 33.57], [-5.19, -1.0, 31.53], [-5.58, 5.17, 29.33], [-7.0, -1.24, 27.43], [-4.04, 1.18, 37.71], [-4.81, 3.25, 35.71], [-5.59, 1.19, 33.57], [-3.57, 3.21, 31.55], [-3.99, 1.16, 29.47], [-5.53, 2.91, 27.45], [-2.49, 5.32, 37.71], [-3.25, -0.88, 35.71], [-4.03, 5.32, 33.57], [-2.05, -1.02, 31.53], [-2.55, 5.19, 29.25], [-3.93, -0.92, 26.97], [-0.93, 1.18, 37.71], [-1.69, 3.25, 35.71], [-2.47, 1.19, 33.57], [-0.51, 3.15, 31.55], [-0.9, 0.98, 29.38], [-2.32, 2.87, 27.43]], "largest_force_eV_per_A": 0.044}, "run_times": ["structure search with the learned potential PET-MAD and D3 (130 atoms): 432 s on 16 vCPUs (AMD EPYC).", "r²SCAN+rVV10 potentials and edges of a bulk crystal in our DFT code (5 atoms): 4 s on 16 vCPUs (AMD EPYC).", "HSE06 band edges of a bulk crystal in our DFT code (5 atoms): 10 s on 16 vCPUs (AMD EPYC).", "r²SCAN+rVV10 relaxation of a slab in our DFT code, 5 runs (30 to 130 atoms): 92 to 322 s each on 16 vCPUs (AMD EPYC, Intel Xeon).", "r²SCAN+rVV10 single point of a slab in our DFT code, 2 runs (130 atoms): 153 to 161 s each on 60 vCPUs (AMD EPYC).", "r²SCAN+rVV10 single point of a slab in our DFT code, 3 runs (30 to 100 atoms): 47 to 303 s each on 16 vCPUs (AMD EPYC, Intel Xeon)."]}